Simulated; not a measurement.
{"formula": "Y3ZnAl2", "space_group": "P-3m1", "property": "plasma frequency and Fermi velocity", "method": {"name": "r²SCAN", "program": "The DFT code and BoltzTraP2 26.3.1", "known_error": "In our tests on 28 metals, its plasma frequencies missed the measured ones by 13% in the median and were mostly too high, most of all in the magnets Fe and FeSn, at 1.7 and 2.6 times the measured."}, "notes": ["BoltzTraP2 interpolated the bands from 1429 irreducible k-points. The sums over the Fermi surface are at 300 K, without spin–orbit coupling. The plasma frequency is Drude's, unscreened. All electrons are taken to have one mean free path λ, which isn't calculated. Correlations that make electrons heavier are left out."], "structure": {"cell": {"a": 5.084, "c": 12.458}, "sites": [["Y", "2c", 0, 0, 0.2479], ["Y", "2d", "1/3", "2/3", 0.0837], ["Y", "2d", "1/3", "2/3", 0.586], ["Zn", "2d", "1/3", "2/3", 0.8338], ["Al", "1a", 0, 0, 0], ["Al", "1b", 0, 0, 0.5], ["Al", "2d", "1/3", "2/3", 0.3322]], "relaxed_in": "r²SCAN", "starting_structure": "a guess, made by putting other elements into a known structure and scaling its cell"}, "values": {"plasma_frequency_eV": 3.15, "rms_fermi_velocity_1e5_m_per_s": 4.27, "resistivity_times_mean_free_path_1e-16_ohm_m2": 23.6, "lowest_plasma_frequency_eV": 3.06, "highest_plasma_frequency_eV": 3.33, "resistivity_times_mean_free_path_along_best_axis_1e-16_ohm_m2": 23.2, "resistivity_times_mean_free_path_along_worst_axis_1e-16_ohm_m2": 23.8}, "ground_state": {"method": "r²SCAN", "program": "dft", "energy_above_hull_meV_per_atom": 15, "magnetic_order": "none"}, "notes_on_the_results": {"notes": ["The plasma frequency is 3.06 eV in the ab plane and 3.33 along c, with a root mean square of 3.15. On their own k-mesh, these sums have 0.48 states per eV and atom at the Fermi level.", "The resistivity times λ is 23.8 × 10⁻¹⁶ Ω m² in the ab plane and 23.2 along c, with a harmonic mean of 23.6."]}, "run_times": {"this_property": ["r²SCAN single point with band energies, 9 runs (12 atoms, 243 k-points): from 8 s (bands at 31 k-points) to 59 s (bands at 1,429 k-points) on 16 vCPUs (Intel Xeon), summing to 3.1 min.", "BoltzTraP2, band interpolation and Boltzmann transport, 5 runs (12 atoms): from 3 s (6 bands, 31 irreducible k-points) to 18 s (7 bands, 1,429 irreducible k-points) on 4 vCPUs (AMD EPYC), summing to 40 s.", "Together these used 52 vCPU-minutes."]}}